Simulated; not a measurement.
{"property": "binding of a point defect to a dislocation", "host": "Mo", "host_structure": "bcc", "dislocation": "⟨100⟩ edge dislocation", "burgers_vector": "⟨100⟩, 3.13 Å long", "line": "⟨011⟩", "glide_plane": "{011}", "defect": "Mg in place of Mo", "series": ["Substitutes for Mo, and its vacancy, at the ⟨100⟩ edge dislocation in Mo, by defect", "Mg in place of Mo at the dislocations of Mo, by dislocation", "Substitutional Mg at the ⟨100⟩ edge dislocation in bcc elements, by host"], "definition": "The defect's energy in the perfect crystal less that at its best place found at the core, each over the same cell without it, so that a positive value means attraction. The defect is defined by the atoms added and removed, and may take any shape.", "cell": "A periodic cell of 588 atoms, 8.9 Å long along the line, has two straight dislocations of opposite sign. Each lies 20 Å from the nearest other, and the cell was strained to cancel its mean normal stresses across the line, which leaves shear stresses of up to 0.5 GPa. One dislocation takes the defect.", "method": "Plane-wave PAW DFT in our DFT code, at 0 K, with no vibrations or spin–orbit coupling. Every run has a cutoff of 330 eV (the middle of its fade, and below the program's default for many elements) and Gaussian smearing of 0.25 eV. PBEsol relaxed the structures, at its own lattice. The values in r²SCAN and RPBE are single points on those, scaled to each one's own volume. Each supercell's energy follows our DFT code's search for lower electronic states, magnetic ones included. The reference is a perfect supercell of 252 atoms with the same length along the line. Forces are under 0.02 eV/Å, with the atoms over 11 Å across the line from the defect held, on a 1×1×2 k-mesh that is shifted by a quarter step. Half-shifted meshes of 2×2×7 and 3×3×7 in the two cells, run from the same moments with no new search, change PBEsol's binding by +0.04 eV, which is added to each method's value. They also decide between places within 0.08 eV.", "search": "At the core the learned potential PET-MAD made 47 relaxations, from unlike sites and from random leaps. DFT relaxed 4 structures: the lowest of those and some sites picked for their strain or bonding. The perfect crystal was searched likewise, with 1 in DFT.", "known_errors": "This kind of calculation narrowly missed its check against measurements. r²SCAN gave 9 of 13 bindings within a factor of 1.5 (median error 18%), while H in Al, N in Fe, O in Ta and Ag in Al were 36 to 70% too weak. Differences between like cases had 13 of 16 signs right, but a median error of 53%, where 50% was allowed. That covers only the hosts Al, Fe, Ni, Cu, Ag, Ta and W. In a test with embedded-atom potentials, this cell bound a vacancy 3% more strongly in W and 0% more strongly in Fe than a cell over twice as wide. In 5 DFT repeats, a line at least half as long again changed the binding by 0.015 eV (3%) on average. In 11 random cases, a search twice as wide and from another seed changed none by over 0.03 eV (3%). On nine bindings in Al, Cu, Mo and W, eight of them in smaller cells, r²SCAN in VASP differed by 0.012 eV (2%) on average, and by at most 0.035 eV (9%). On 27 in Al, Nb and Ta it differed by 0.029 eV (4%) on average, and most for Fe, whose moments differed too: by 0.12 eV (14%) in Ta, and by 0.23 eV in Nb, where our DFT code found no binding. In 58 tests of r²SCAN, PBEsol and RPBE on small cells, these settings gave forces within 0.5% of those at 600 eV with the default cores.", "binding_energy_eV": {"PBEsol": 0.92, "r²SCAN": 0.92, "RPBE": 0.88}, "agreement": "All find attraction. They span 0.04 eV, or 4% of their mean size.", "by_place": {"about": "PBEsol's binding at each unlike place that it relaxed, on the relaxations' mesh, plus the finer meshes' change of the best place's binding. So the other rows can be 0.1 eV off.", "columns": ["x from the core's middle (Å)", "y", "the clean site's volume (% over the crystal's)", "nearest atoms", "binding (eV)"], "rows": [[0.8, 1.1, 23.7, "9 Mo at 2.64–3.21 Å", 0.92], [-1.0, 1.1, 21.1, "12 Mo at 2.65–3.31 Å", 0.71], [0.8, -1.4, -6.2, "11 Mo at 2.57–3.08 Å", 0.19], [3.9, -14.6, -0.3, "14 Mo at 2.75–3.12 Å", -0.03, "between the dislocations"]]}, "structures_in_PBEsol": {"about": "Of the main states. Atoms are given in Å from the guest, with z along the line, and at the core y normal to {011}. The crystal's nearest neighbours are 2.71 Å apart. A Löwdin charge depends on its basis, and suits only a comparison of the two places.", "clean_core": {"atoms_unlike_the_crystal's_by_common_neighbour_analysis_in_4.43_ang_of_line": {"other": 12}}, "at_the_core": {"ang_from_the_core's_middle": 1.3, "side": "away from the extra half-plane (stretched)", "clean_site's_Voronoi_volume_percent_over_the_crystal's": 23.7, "nearest_atoms": "9 Mo at 2.64–3.21 Å", "ang_off_its_site": 0.66, "host_atoms_that_moved_over_0.3_bonds": 0, "Lowdin_charge_e": 1.12, "moment_added_to_the_cell_muB": 0.0, "atoms": ["Mg 0.00 0.00 0.00", "Mo 0.04 -2.64 0.00", "Mo -1.79 2.19 0.00", "Mo 1.88 2.15 0.00", "Mo 0.08 2.05 2.19", "Mo 0.08 2.05 -2.19", "Mo -2.25 0.15 2.27", "Mo -2.25 0.15 -2.27", "Mo 2.31 0.07 -2.22", "Mo 2.31 0.07 2.23", "Mo -1.36 -2.26 2.20", "Mo -1.36 -2.26 -2.20", "Mo -2.74 -2.10 0.00", "Mo 1.39 -2.29 2.22", "Mo 1.39 -2.29 -2.23", "Mo 2.80 -2.15 0.00", "Mo -3.83 0.20 0.00", "Mo 3.91 0.15 0.00"]}, "in_the_perfect_crystal": {"nearest_atoms": "14 Mo at 2.76–3.10 Å", "ang_off_its_site": 0.0, "host_atoms_that_moved_over_0.3_bonds": 0, "Lowdin_charge_e": 1.17, "moment_added_to_the_cell_muB": 0.0, "atoms": ["Mg 0.00 0.00 0.00", "Mo -1.59 0.00 -2.25", "Mo 1.59 0.00 2.25", "Mo 1.59 2.25 0.00", "Mo -1.59 -2.25 0.00", "Mo 1.59 0.00 -2.25", "Mo -1.59 0.00 2.25", "Mo -1.60 2.25 0.00", "Mo 1.60 -2.25 0.00", "Mo 0.00 -2.19 -2.19", "Mo 0.00 2.19 2.19", "Mo 0.00 2.19 -2.19", "Mo 0.00 -2.19 2.19", "Mo -3.10 0.00 0.00", "Mo 3.10 0.00 0.00"]}}, "run_times": ["PBEsol relaxation of the host alone in the dipole's cell, with a search for lower electronic states, in our DFT code (588 atoms): 166 s on one H200.", "a search of a defect's sites and shapes, with the learned potential PET-MAD, 2 runs (252 to 588 atoms): 72 to 133 s each on 16 vCPUs (AMD EPYC).", "PBEsol relaxation of the defect in the dipole's cell, with a search for lower electronic states, in our DFT code, 4 runs (588 atoms): 159 to 175 s each on one H100.", "PBEsol single point of the host alone in the dipole's cell, on a finer mesh, in our DFT code (588 atoms): 70 s on one H200.", "PBEsol single point of the defect in the dipole's cell, on a finer mesh, in our DFT code (588 atoms): 77 s on one H100.", "r²SCAN single point of the defect in the dipole's cell, with a search for lower electronic states, in our DFT code (588 atoms): 253 s on one H100.", "r²SCAN single point of the host alone in the dipole's cell, with a search for lower electronic states, in our DFT code (588 atoms): 254 s on one H200.", "RPBE single point of the defect in the dipole's cell, with a search for lower electronic states, in our DFT code (588 atoms): 138 s on one H100.", "RPBE single point of the host alone in the dipole's cell, with a search for lower electronic states, in our DFT code (588 atoms): 136 s on one H200.", "PBEsol relaxation of the host alone in the perfect supercell, with a search for lower electronic states, in our DFT code (252 atoms): 1,207 s on 16 vCPUs (AMD EPYC).", "PBEsol relaxation of the defect in the perfect supercell, with a search for lower electronic states, in our DFT code (252 atoms): 3,325 s on 16 vCPUs (Intel Xeon).", "PBEsol single point of the host alone in the perfect supercell, on a finer mesh, in our DFT code (252 atoms): 23 s on one H200.", "PBEsol single point of the defect in the perfect supercell, on a finer mesh, in our DFT code (252 atoms): 29 s on one H100.", "r²SCAN single point of the defect in the perfect supercell, with a search for lower electronic states, in our DFT code (252 atoms): 56 s on one H100.", "r²SCAN single point of the host alone in the perfect supercell, with a search for lower electronic states, in our DFT code (252 atoms): 2,073 s on 16 vCPUs (AMD EPYC).", "RPBE single point of the defect in the perfect supercell, with a search for lower electronic states, in our DFT code (252 atoms): 32 s on one H100.", "RPBE single point of the host alone in the perfect supercell, with a search for lower electronic states, in our DFT code (252 atoms): 1,298 s on 16 vCPUs (AMD EPYC)."]}